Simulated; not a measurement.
{"subject": "Segregation of Ag to the Σ5 (310)[001] symmetric tilt boundary of Ir (fcc)", "series": ["Guests at the Σ5 (310)[001] symmetric tilt boundary of Ir (fcc), in which the guest changes", "Ag at the grain boundaries of Ir (fcc), in which the boundary changes", "Ag at the Σ5 (310)[001] symmetric tilt boundary of fcc metals, in which the host changes"], "method": "Plane-wave PAW r²SCAN, at a cutoff of 570 eV, with no spin–orbit coupling, zero-point energy or entropy. The periodic cell has 176 sites and one guest for every 0.94 nm² of the boundary, 9.8 Å from its images. Its size is fixed, and its second boundary, whose atoms are held, is 13.8 Å away. The learned potential PET-MAD proposed forms at the boundary from 21 starts. r²SCAN relaxed 6 of those forms, mostly the likeliest to be lowest. The perfect crystal, in a cell of 108 sites, was searched likewise. The starts had the guest both on sites and in holes, and an atom that it replaces goes to the perfect crystal. A guest beside a vacancy wasn't tried, and a large one may lie lower there. Relaxations ran to 0.015 eV/Å, looser than the program's default, on 4 k-points with a Gaussian smearing of 0.25 eV. Each energy is a single point on 23 k-points, at a smearing of 0.15 eV, with a search for lower electronic states, extrapolated to no smearing. In those the program solves a few k-points and interpolates to the rest, which isn't its default, and the search's trials take a coarser mesh. The other cells' meshes are about as dense. The other methods are such single points on r²SCAN's lowest structures, scaled to their own volume of Ir: PBEsol (330 eV, lengths × 0.9959) and RPBE (330 eV, lengths × 1.011). Neighbours are an element's atoms up to 1.25 times as far as its nearest. A segregation energy is a form's energy less that of the guest's lowest form in the perfect crystal, so a negative one means that the boundary binds it. Whether the guest would dissolve or precipitate isn't tested.", "known_errors": "In our tests on 14 cases in metals, twice the area moved the lowest segregation energy by 0.04 eV on average (6% of the mean size, and at most 0.20 eV), and the change in the work of separation by 0.05 eV on average (5% of the mean size, and at most 0.39 eV). Harder searches on other potentials found a form over 0.05 eV lower, in the bulk or at the boundary, in none of 40 random cases, and on the faces in 1 of 40.", "lab_check": "This sort missed its lab check, of segregation energies in metals. Differences between guests' enthalpies in one metal were off by 0.43 eV, or 139% of their measured size. The median of three of our higher-energy boundaries stood for a polycrystal. Ours is the lowest site's energy at 0 K, while a measurement is made hot, and averages over many sites.", "clean_boundary": {"method": "r²SCAN", "crystal": "fcc", "sigma": 5, "disorientation_deg": 36.87, "energy_J_m2": 1.66, "excess_volume_A": 0.41, "work_of_separation_J_m2": 5.01, "roomiest_hole_radius_A": 2.13, "roomiest_hole_radius_in_the_bulk_A": 1.92, "repeat_in_coincidence_cells": 1, "found_by": "A search of 1,660 trials on interatomic potentials, ranked by the learned PET-MAD, varied the grains' slide, the boundary's number of atoms and its repeat, at the crystal's composition. r²SCAN relaxed the lowest candidates, and this is the lowest of those that ended soundly, or the simplest that ties with it."}, "in_the_perfect_crystal": [{"form": "in place of Ir", "r²SCAN": {"site_without_the_guest": {"neighbours": "12 Ir at a mean 2.72 Å", "Voronoi_volume_A3": 14.2}, "guest_to_neighbours_A": {"Ir": [2.76, 2.76, 2.76, 2.76, 2.76, 2.76, 2.76, 2.76, 2.76, 2.76, 2.76, 2.76]}, "guest_Voronoi_volume_A3": 14.9, "largest_move_of_the_host_A": 0.04, "guest_Bader_charge_e": 0.2}}], "at_the_boundary": [{"form": "in place of Ir, 1.1 Å from the plane (the roomiest site)", "such_places_per_nm2": 8.56, "r²SCAN": {"site_without_the_guest": {"neighbours": "10 Ir at a mean 2.75 Å", "Voronoi_volume_A3": 16.6}, "guest_to_neighbours_A": {"Ir": [2.75, 2.75, 2.79, 2.79, 2.85, 2.86, 2.9, 2.91, 2.91, 2.98, 3.19]}, "guest_Voronoi_volume_A3": 17.7, "largest_move_of_the_host_A": 0.11, "guest_Bader_charge_e": 0.26, "segregation_energy_eV": -1.04}}, {"form": "in place of Ir, 0.6 Å from the plane", "such_places_per_nm2": 8.56, "r²SCAN": {"site_without_the_guest": {"neighbours": "9 Ir at a mean 2.68 Å", "Voronoi_volume_A3": 15.4}, "guest_to_neighbours_A": {"Ir": [2.55, 2.69, 2.71, 2.71, 2.78, 2.82, 2.82, 2.87, 2.87]}, "guest_Voronoi_volume_A3": 16.6, "largest_move_of_the_host_A": 0.08, "guest_Bader_charge_e": 0.12, "segregation_energy_eV": -0.31}}, {"form": "in place of Ir, 1.8 Å from the plane", "such_places_per_nm2": 8.56, "r²SCAN": {"site_without_the_guest": {"neighbours": "10 Ir at a mean 2.67 Å", "Voronoi_volume_A3": 14.9}, "guest_to_neighbours_A": {"Ir": [2.53, 2.64, 2.72, 2.73, 2.73, 2.74, 2.75, 2.76, 2.82, 2.82]}, "guest_Voronoi_volume_A3": 15.8, "largest_move_of_the_host_A": 0.07, "guest_Bader_charge_e": 0.17, "segregation_energy_eV": -0.09}}, {"form": "in place of Ir, 2.9 Å from the plane", "such_places_per_nm2": 8.56, "r²SCAN": {"site_without_the_guest": {"neighbours": "12 Ir at a mean 2.71 Å", "Voronoi_volume_A3": 14.2}, "guest_to_neighbours_A": {"Ir": [2.71, 2.72, 2.75, 2.75, 2.75, 2.76, 2.76, 2.76, 2.76, 2.76, 2.8, 2.8]}, "guest_Voronoi_volume_A3": 14.8, "largest_move_of_the_host_A": 0.06, "guest_Bader_charge_e": 0.2, "segregation_energy_eV": -0.08}}, {"form": "in place of Ir, 2.3 Å from the plane", "such_places_per_nm2": 8.56, "r²SCAN": {"site_without_the_guest": {"neighbours": "11 Ir at a mean 2.70 Å", "Voronoi_volume_A3": 14.8}, "guest_to_neighbours_A": {"Ir": [2.66, 2.66, 2.73, 2.73, 2.75, 2.76, 2.76, 2.8, 2.8, 2.82, 2.86]}, "guest_Voronoi_volume_A3": 15.6, "largest_move_of_the_host_A": 0.11, "guest_Bader_charge_e": 0.22, "segregation_energy_eV": -0.08}}, {"form": "in place of Ir, 3.5 Å from the plane (the tightest site)", "such_places_per_nm2": 8.56, "r²SCAN": {"site_without_the_guest": {"neighbours": "12 Ir at a mean 2.71 Å", "Voronoi_volume_A3": 14.1}, "guest_to_neighbours_A": {"Ir": [2.71, 2.72, 2.76, 2.76, 2.76, 2.76, 2.76, 2.76, 2.77, 2.79, 2.79, 2.86]}, "guest_Voronoi_volume_A3": 15.0, "largest_move_of_the_host_A": 0.14, "guest_Bader_charge_e": 0.23, "segregation_energy_eV": 0.14}}], "lowest_form": {"segregation_energy_eV": {"r²SCAN": -1.04, "PBEsol": -0.98, "RPBE": -1.01}, "agreement": "The methods agree on the sign. In r²SCAN, PBEsol and RPBE the boundary binds the guest. They span 0.06 eV, or 6% of the largest."}, "cohesion": {"method": "The cell is parted at the weakest cut that was found for the clean boundary (others may be as weak) by 13 Å of vacuum, with a dipole correction, and relaxed. The change in the work of separation is the guest's energy on the faces less that in its lowest form at the boundary (Rice and Wang's measure), so a positive one strengthens it and a negative one embrittles it. This is ideal brittle parting, with no plasticity, and it matters only as far as the guest gathers there. r²SCAN relaxed 4 of the potential's forms on the faces. Some places that would also draw an added Ir atom out of the perfect crystal aren't counted for an added guest.", "lab_check": "This sort passed its lab check, of the sign of a guest's effect on cohesion in metals. Most of those measurements are loose, and the size of the change is unchecked.", "with_the_guest_in_its_lowest_form_on_or_just_under_either_face": {"form": "in place of Ir, 0.4 Å beyond the outermost plane of a face", "r²SCAN": {"site_without_the_guest": {"neighbours": "6 Ir at a mean 2.62 Å"}, "guest_off_that_site_A": 0.36, "guest_to_neighbours_A": {"Ir": [2.8, 2.8, 2.83, 2.84, 2.86, 2.89]}, "largest_move_of_the_host_A": 0.06, "guest_Bader_charge_e": 0.22, "change_in_work_function_eV": -0.14, "segregation_energy_eV": -2.29}, "change_in_work_of_separation_eV_per_guest": {"r²SCAN": -1.25, "PBEsol": -1.3, "RPBE": -1.27}, "at_this_coverage": {"r²SCAN": {"J_m2": -0.21, "percent_of_the_clean_work": -4.3}}, "agreement": "The methods agree on the sign. In r²SCAN, PBEsol and RPBE it lowers the work of separation of the boundary. They span 0.05 eV, or 4% of the largest."}, "with_the_guest_left_where_that_cut_finds_it": {"form": "in place of Ir, in the outermost plane of a face", "r²SCAN": {"site_without_the_guest": {"neighbours": "8 Ir at a mean 2.67 Å"}, "guest_off_that_site_A": 0.47, "guest_to_neighbours_A": {"Ir": [2.79, 2.79, 2.82, 2.82, 2.96, 2.96, 2.96, 2.99]}, "largest_move_of_the_host_A": 0.08, "guest_Bader_charge_e": 0.19, "change_in_work_function_eV": -0.1, "segregation_energy_eV": -1.61}, "change_in_work_of_separation_eV_per_guest": {"r²SCAN": -0.57, "PBEsol": -0.54, "RPBE": -0.59}, "at_this_coverage": {"r²SCAN": {"J_m2": -0.1, "percent_of_the_clean_work": -1.9}}, "agreement": "The methods agree on the sign. In r²SCAN, PBEsol and RPBE it lowers the work of this parting, which isn't the easiest. They span 0.05 eV, or 8% of the largest."}}, "structure": {"about": "The lowest form at the boundary, relaxed in r²SCAN, in Å, from the guest outwards. The boundary is normal to z.", "cell": [[7.69, 6.079, 0.0], [-7.69, 6.079, 0.0], [0.0, 0.0, 27.56]], "atoms": "Ag 0.00 0.00 0.00; Ir -2.00 1.23 1.43; Ir 2.00 1.23 1.43; Ir -1.95 -1.98 0.23; Ir 1.96 -1.98 0.23; Ir 1.96 1.83 -0.98; Ir -1.97 1.83 -0.98; Ir 1.92 -0.64 -2.08; Ir -1.92 -0.64 -2.08; Ir 0.00 -2.48 -1.52; Ir 0.00 1.25 -2.71; Ir 0.00 0.70 3.11; Ir 1.93 -1.15 2.61; Ir -1.93 -1.15 2.61; Ir 0.00 -2.97 1.92; Ir 0.00 3.11 1.92; Ir 3.83 -0.01 -0.26; Ir -3.83 -0.01 -0.26; Ir 0.00 3.65 -1.48; Ir 0.00 -1.22 -3.91; Ir 1.93 4.16 0.25; Ir -1.93 4.16 0.25; Ir 0.00 -1.74 4.35; Ir 3.85 -2.42 -1.50; Ir -3.85 -2.43 -1.50; Ir 1.92 -4.28 -1.00; Ir -1.93 -4.28 -1.00; Ir -3.84 1.22 -2.72; Ir 3.84 1.22 -2.72; Ir -1.92 2.49 3.76; Ir 1.92 2.49 3.76; Ir -1.92 -3.04 -3.36; Ir 1.92 -3.04 -3.36; Ir -1.91 3.04 -3.37; Ir 1.92 3.04 -3.37; Ir 1.91 0.61 -4.52; Ir -1.91 0.61 -4.52; Ir -3.87 0.68 3.17; Ir 3.87 0.68 3.17; Ir -3.84 -2.97 1.95; Ir 3.84 -2.97 1.95; Ir -1.91 0.07 5.00; Ir 1.92 0.07 5.00; Ir 1.92 -3.59 3.75; Ir -1.92 -3.59 3.75; Ir 0.00 -4.87 -2.72; Ir -3.84 -1.22 -3.93; Ir 3.84 -1.22 -3.93; Ir 0.00 2.43 -5.16; Ir 0.00 1.88 5.59; Ir -5.77 1.17 1.42; Ir 5.77 1.17 1.42; Ir 0.00 -6.07 -0.25; Ir -3.84 -1.74 4.37; Ir 3.84 -1.75 4.37; Ir 0.00 4.33 4.38; Ir 5.77 -0.63 -2.09; Ir -5.77 -0.63 -2.09; Ir 0.00 -5.39 3.15; Ir 0.00 4.86 -3.93; Ir 0.00 -3.65 -5.15; Ir 0.00 -0.01 -6.35; Ir -1.92 -1.81 -5.78; Ir 1.92 -1.81 -5.78; Ir 5.77 -1.16 2.64; Ir -5.77 -1.16 2.64; Ir 0.00 -0.56 6.80; Ir -3.84 2.43 -5.15; Ir 3.84 2.43 -5.15; Ir -1.92 -2.37 6.19; Ir 1.92 -2.37 6.19; Ir 0.00 -4.21 5.59; Ir -3.85 1.88 5.59; Ir 3.85 1.88 5.59; Ir 5.77 0.61 -4.54; Ir -5.77 0.61 -4.54; Ir -3.84 -0.01 -6.35; Ir 3.84 -0.01 -6.35; Ir -1.93 4.28 -5.77; Ir 1.93 4.28 -5.77; Ir -1.92 1.84 -6.98; Ir 1.92 1.84 -6.98; Ir -1.92 3.71 6.20; Ir 1.93 3.71 6.20; Ir -5.77 0.06 5.02; Ir 5.77 0.07 5.02; Ir -1.92 1.28 7.43; Ir 1.92 1.28 7.43; Ir -3.84 -0.56 6.81; Ir 3.84 -0.56 6.81; Ir 0.00 -2.42 -7.59; Ir -1.92 -4.24 -6.97; Ir 1.92 -4.24 -6.97; Ir 0.00 3.65 -7.59; Ir -1.92 -0.59 -8.20; Ir 1.92 -0.59 -8.20; Ir 0.00 -3.01 8.01; Ir 0.00 3.07 8.01; Ir 0.00 5.52 6.81; Ir 0.00 6.07 -6.35; Ir 0.00 1.22 -8.76; Ir -3.84 -2.43 -7.59; Ir 3.84 -2.43 -7.60; Ir -1.92 -1.17 8.63; Ir 1.92 -1.17 8.63; Ir 0.00 0.64 9.25; Ir -3.84 -3.01 8.01; Ir 3.84 -3.01 8.01; Ir -5.77 1.28 7.44; Ir 5.77 1.28 7.44; Ir -3.84 1.22 -8.76; Ir 3.85 1.22 -8.76; Ir 0.00 -4.86 -8.76; Ir -5.77 -0.59 -8.19; Ir -3.84 0.64 9.25; Ir 5.77 -0.59 -8.19; Ir 3.85 0.64 9.25; Ir -1.92 3.04 -9.41; Ir 1.93 3.04 -9.41; Ir -1.92 -3.04 -9.41; Ir 1.92 -3.04 -9.41; Ir 0.00 -1.19 -10.04; Ir -1.92 2.47 9.86; Ir 1.93 2.47 9.86; Ir -5.76 -1.17 8.64; Ir 5.77 -1.17 8.64; Ir 0.00 -1.80 10.42; Ir -1.92 -3.61 9.86; Ir 1.92 -3.61 9.86; Ir 0.00 -5.44 9.25; Ir -3.84 -1.19 -10.04; Ir 3.85 -1.19 -10.04; Ir -1.92 0.61 -10.64; Ir 1.93 0.61 -10.64; Ir 0.00 4.89 -10.03; Ir -1.92 0.01 11.07; Ir 1.92 0.01 11.07; Ir -3.84 -1.80 10.42; Ir 3.85 -1.80 10.42; Ir 0.00 4.28 10.42; Ir 0.00 2.46 -11.14; Ir 0.00 -3.62 -11.14; Ir 0.00 1.86 11.70; Ir -3.84 2.46 -11.14; Ir 3.85 2.46 -11.14; Ir -5.76 0.61 -10.63; Ir 5.77 0.61 -10.63; Ir -1.92 -1.81 -11.86; Ir 1.93 -1.81 -11.86; Ir 0.00 0.12 -12.36; Ir 0.00 -4.22 11.70; Ir -3.84 1.86 11.70; Ir 3.85 1.86 11.70; Ir -5.76 0.01 11.07; Ir 5.77 0.01 11.07; Ir -1.92 -2.42 12.30; Ir 1.93 -2.42 12.30; Ir -1.92 4.27 -11.86; Ir 1.93 4.27 -11.86; Ir 0.00 -0.58 12.80; Ir -3.84 0.12 -12.36; Ir 3.85 0.12 -12.36; Ir -1.92 3.66 12.29; Ir 1.93 3.66 12.29; Ir -3.84 -0.58 12.80; Ir 3.85 -0.58 12.80; Ir -1.92 1.23 13.52; Ir 1.93 1.23 13.52; Ir 0.00 -5.96 -12.36; Ir 0.00 -2.92 -13.54; Ir 0.00 3.16 -13.54; Ir 0.00 5.50 12.80; Ir -3.84 -2.92 -13.54; Ir 3.85 -2.92 -13.54; Ir -5.76 1.23 13.52; Ir 5.77 1.23 13.52"}, "run_times": ["relaxations with the learned potential PET-MAD, which propose the guest's sites, 3 runs (108 to 176 atoms): 113 to 503 s each on 16 vCPUs (AMD EPYC).", "r²SCAN relaxation, 4 runs (108 to 109 atoms): 135 to 880 s each on 8 vCPUs (AMD EPYC).", "r²SCAN single point, with a search for lower electronic states, in the DFT code (108 atoms): 302 s on 16 vCPUs (AMD EPYC).", "r²SCAN single point, with a search for lower electronic states, in the DFT code, 3 runs (108 to 176 atoms): 45 to 105 s each on one H200.", "PBEsol stresses of the perfect crystal, for its lattice, in the DFT code (1 atoms): 5 s on 16 vCPUs (AMD EPYC).", "PBEsol single point, with a search for lower electronic states, in the DFT code, 2 runs (108 atoms): 139 to 266 s each on 8 vCPUs (AMD EPYC).", "RPBE stresses of the perfect crystal, for its lattice, in the DFT code (1 atoms): 5 s on 16 vCPUs (AMD EPYC).", "RPBE single point, with a search for lower electronic states, in the DFT code, 2 runs (108 atoms): 145 to 245 s each on 8 vCPUs (AMD EPYC).", "r²SCAN relaxation, 7 runs (176 to 177 atoms): 16 to 58 s each on one H100.", "r²SCAN relaxation, 7 runs (176 atoms): 485 to 907 s each on 16 vCPUs (Intel Xeon).", "r²SCAN single point, with a search for lower electronic states, in the DFT code, 6 runs (176 atoms): 1,074 to 2,720 s each on 32 vCPUs (AMD EPYC, Intel Xeon).", "PBEsol single point, with a search for lower electronic states, in the DFT code, 2 runs (176 atoms): 856 to 982 s each on 16 vCPUs (AMD EPYC, AMD EPYC 9755).", "PBEsol single point, with a search for lower electronic states, in the DFT code (176 atoms): 29 s on one H200.", "RPBE single point, with a search for lower electronic states, in the DFT code, 2 runs (176 atoms): 840 to 926 s each on 16 vCPUs (AMD EPYC, AMD EPYC 9755).", "RPBE single point, with a search for lower electronic states, in the DFT code (176 atoms): 31 s on one H200.", "r²SCAN relaxation (176 atoms): 18 s on one H200.", "r²SCAN single point, with a search for lower electronic states, in the DFT code, 2 runs (176 atoms): 126 to 143 s each on one H100.", "PBEsol single point, with a search for lower electronic states, in the DFT code, 2 runs (176 atoms): 37 to 38 s each on one H100.", "RPBE single point, with a search for lower electronic states, in the DFT code, 2 runs (176 atoms): 45 s each on one H100."]}